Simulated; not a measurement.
{"material": "R-3m Y₂C(0001) on Fm-3m Na₂Te(111)", "family": "metals on semiconductors and insulators", "design": {"substrate": "Na2Te", "film": "Y2C", "fit": 1}, "method": "One abrupt interface between two stoichiometric slabs in vacuum, at 0 K, with the film strained to the substrate. Indices are on the axes of each space group's standard setting. Each crystal was relaxed beforehand in r²SCAN+rVV10 in VASP. The learned potential PET-MAD ranked its faces and endings, and with D3 chose the arrangement, and but for magnetic metals and some other magnets set the film's thinning and inner displacements and each slab's far face, which DFT holds as they are. r²SCAN+rVV10 in our DFT code (PAW, 480 eV, dipole correction) relaxed up to 6 Å on each side of the interface, and the same atoms of each slab alone, for up to three pairs of endings. The values are those of the pair with the highest work of separation less the cost of its two cuts, which is the potential's less what the bare slabs gain in DFT. Band edges are those of the unstrained bulk crystals in HSE06, plus any spin–orbit shift from r²SCAN in VASP, lined up by the atoms' potentials in each slab's middle, and followed to the interface along any field there.", "check_against_measurements": {"summary": "The barriers were compared with published measurements on 249 pairs, whatever face was measured and with a pair's two barriers related by its measured gap, and were 0.45 eV off for electrons and 0.53 for holes (root mean square), with the largest misses on wide gaps. Their differences between two substrates under one metal beat predicting none, though for electrons only narrowly without the gaps of over 5 eV, but those between two metals on one substrate didn't: they were 0.44 eV off against 0.38, though 70% of those measured at 0.2 eV or more had the right sign. The works were compared with those of 62 pairs, mostly from liquid drops on ceramics or glass and then raised by 28% (the median by which the solid metals' calculated surface energies exceed their liquids' measured surface tensions), and were 0.76 J/m² too high on average, most of all on nitrides, SiC and diamond, and their differences were worse than predicting none (1.04 against 0.54 J/m²). The dipole is unchecked. Where two metals' barriers were calculated to differ by 0.65 eV or more, the measured difference was typically a third of that, so a ranking of metals is the calculation's, and may not hold in real contacts. The 25 electron barriers that were calculated at 0.6 eV or less, with 1.5 eV or more for holes, were 0.5 eV too low on average. About a fifth of the library was added after this comparison: most of its magnets, ordered alloys and semimetals, every crystal of over 24 atoms, and those with Pr, Nd or a noble gas. Eleven electron barriers with those metals, seven of them Cr's, were then 0.77 eV off, or 0.43 without Cr on BN, which was 2.2 eV too low. Three more were stopped unfinished.", "properties": {"electron barrier": {"bar": "missed, with an error in a change of substrate of 0.63 eV, against a bar of 0.40 and 1.31 for predicting no change", "least_change_taken_as_resolved": "0.65 eV"}, "hole barrier": {"bar": "missed, with an error in a change of substrate of 0.80 eV, against a bar of 0.40 and 1.71 for predicting no change", "least_change_taken_as_resolved": "0.8 eV"}}, "failed": {"a barrier's change between two metals on one substrate": "an error of 0.44 eV, against a bar of 0.40 and 0.38 for predicting no change", "work of separation": "an error in a change of 1.04 J/m², against a bar of 0.45 and 0.54 for predicting no change"}}, "known_limit": "Against measurements of liquid metals on crystals with a gap, this method's works of separation did worse than predicting no change. They are those of ideal, clean faces, and can be many times the measured ones, above all on diamond, SiC and nitrides. Our DFT code often warns that a k-mesh, which is shifted off Γ, lacks the crystal's symmetry. For 107 bulk crystals with that warning, the HSE06 gaps were within 0.1 eV of VASP's. Its effect on the slabs is untested.", "warnings": ["Nothing tests how far the two crystals would react in time, or whether this interface could be grown. Other faces, endings or oxygen contents can give very different values."], "caution": "Some of these results are doubtful; see the notes after them.", "substrate": {"formula": "Na2Te", "space_group": "Fm-3m", "lattice_lengths_A": [7.223, 7.223, 7.223], "face": "(111)", "cells_in_the_ending": 1, "outer_planes_before_relaxing": "Na, Te at 1.0 Å, Na at 2.1 Å", "on_the_relaxed_bare_face": "each element's outermost atom lies at a depth of 0.0 Å for Na and 0.8 Å for Te", "hse06_gap_eV": 2.72, "r2scan_rvv10_gap_without_spin_orbit_coupling_eV": 2.66, "spin_orbit_coupling_included": true, "bare_ionisation_energy_eV": 4.41, "bare_electron_affinity_eV": 1.69}, "film": {"formula": "Y2C", "space_group": "R-3m", "lattice_lengths_A": [3.61, 3.61, 18.305], "face": "(0001)", "cells_in_the_ending": 1, "outer_planes_before_relaxing": "Y, C at 1.3 Å, Y at 2.7 Å", "on_the_relaxed_bare_face": "each element's outermost atom lies at a depth of 0.0 Å for Y and 1.1 Å for C", "note": "The lattice lengths are the unstrained crystal's, and the bare levels the strained film's.", "bare_work_function_eV": 3.85}, "fit": "13 cells of Y₂C(0001) on 7 of Na₂Te(111), with [2-750] along [2-31], in 158.2 Å² and 183 atoms; the film is strained by +3.8% and +3.8% in the plane and −2.7% along its normal", "values": {"electron_barrier_eV": -0.3, "hole_barrier_eV": 3.02, "work_of_separation_J_per_m2": 0.34, "shortest_distance_across_A": 3.27, "interface_dipole_eV": 2.47}, "standard_errors": {"electron_barrier_eV": 0.3, "hole_barrier_eV": 0.3, "interface_dipole_eV": 0.3}, "definitions": {"electron_barrier_eV": "The substrate's conduction edge less the Fermi level.", "hole_barrier_eV": "The Fermi level less the substrate's valence edge.", "work_of_separation_J_per_m2": "The energy to part the interface into two relaxed slabs, with the film still strained.", "shortest_distance_across_A": "The shortest distance between an atom of the substrate and one of the film.", "interface_dipole_eV": "How far joining raises the film's levels against the substrate's, from where a common vacuum level puts them.", "standard_errors": "Rough allowances for tied endings, a field in a slab, charge in r²SCAN's bands or a semimetal's gap on the k-mesh. They aren't statistical, and leave out the method's own error."}, "search": ["the learned potential PET-MAD, with D3's dispersion, relaxed 32 placings, and has a work of separation of 0.69 J/m² for this one", "Na₂Te ends, before relaxing and in one cell of its face, in Na, Te at 1.0 Å, Na at 2.1 Å", "Y₂C ends, before relaxing and in one cell of its face, in Y, C at 1.3 Å, Y at 2.7 Å"], "other_endings": [], "bonding": "shortest distance across 3.27 Å (Y–Te, the film's atom first); contacts within 1.17 times their covalent radii and 0.7 Å of both atoms' shortest: Y–Te 8.9 per nm² at 3.27–3.81 Å, Y–Na 10.7 per nm² at 3.27–4.11 Å", "structure": {"cell_A": [[-2.554, 13.27, 0.0], [-10.216, -8.847, 0.0], [0.0, 0.0, 43.2]], "symbols": "Na Te Na Na Te Na Na Te Na Na Te Na Na Te Na Na Te Na Na Te Na Na Te Na Na Te Na Na Te Na Na Te Na Na Te Na Na Te Na Na Te Na Na Te Na Na Te Na Na Te Na Na Te Na Na Te Na Na Te Na Na Te Na Na Te Na Na Te Na Na Te Na Na Te Na Na Te Na Na Te Na Na Te Na Na Te Na Na Te Na Na Te Na Na Te Na Na Te Na Na Te Na Na Te Na Y C Y Y C Y Y C Y Y C Y Y C Y Y C Y Y C Y Y C Y Y C Y Y C Y Y C Y Y C Y Y C Y Y C Y Y C Y Y C Y Y C Y Y C Y Y C Y Y C Y Y C Y Y C Y Y C Y Y C Y Y C Y Y C Y", "substrate_atoms": 105, "positions_from_the_learned_potential_A": [[-5.11, -2.95, 7.02], [-7.66, -1.47, 7.89], [-7.65, -4.42, 8.99], [-7.67, -1.48, 11.05], [-7.66, -4.42, 12.1], [-5.11, -2.95, 13.14], [-7.66, -4.42, 15.23], [-5.11, -2.95, 16.27], [-7.66, -1.47, 17.31], [-5.11, -2.95, 19.4], [-7.66, -1.47, 20.44], [-7.66, -4.42, 21.3], [-7.74, -1.5, 23.44], [-7.65, -4.41, 24.42], [-5.22, -2.85, 24.77], [-7.66, 1.48, 7.02], [-10.21, 2.95, 7.89], [-10.21, 0.01, 8.99], [-10.22, 2.95, 11.05], [-10.22, -0.0, 12.1], [-7.66, 1.47, 13.14], [-10.22, -0.0, 15.23], [-7.66, 1.47, 16.27], [-10.22, 2.95, 17.31], [-7.66, 1.47, 19.4], [-10.22, 2.95, 20.44], [-10.22, 0.01, 21.32], [-10.17, 2.97, 23.49], [-10.24, 0.03, 24.49], [-7.62, 1.34, 24.73], [-2.55, 1.48, 7.02], [-5.1, 2.95, 7.89], [-5.1, 0.01, 8.99], [-5.11, 2.95, 11.05], [-5.11, -0.0, 12.1], [-2.55, 1.47, 13.14], [-5.11, -0.0, 15.23], [-2.55, 1.47, 16.27], [-5.11, 2.95, 17.31], [-2.55, 1.47, 19.4], [-5.11, 2.95, 20.44], [-5.11, 0.01, 21.38], [-5.12, 2.95, 23.49], [-4.93, 0.06, 24.81], [-2.37, 1.49, 24.8], [-5.11, 5.9, 7.02], [-7.66, 7.37, 7.89], [-7.65, 4.43, 8.99], [-7.67, 7.37, 11.05], [-7.66, 4.42, 12.1], [-5.11, 5.9, 13.14], [-7.66, 4.42, 15.23], [-5.11, 5.9, 16.27], [-7.66, 7.37, 17.31], [-5.11, 5.9, 19.4], [-7.66, 7.37, 20.44], [-7.66, 4.42, 21.36], [-7.69, 7.33, 23.48], [-7.65, 4.4, 24.93], [-5.04, 6.01, 24.74], [-10.21, 5.9, 7.02], [-10.21, -5.9, 7.89], [-12.76, 4.43, 8.99], [-10.22, -5.9, 11.05], [0.0, 0.0, 12.1], [-10.22, 5.9, 13.14], [0.0, 0.0, 15.23], [-10.22, 5.9, 16.27], [-10.22, -5.9, 17.31], [-10.22, 5.9, 19.4], [-10.22, -5.9, 20.44], [-12.76, 4.42, 21.38], [-10.2, -5.84, 23.44], [-2.56, 13.05, 24.83], [-10.34, 5.94, 24.83], [-10.21, -2.95, 7.02], [-2.55, 7.37, 7.89], [-2.55, 4.43, 8.99], [-2.56, 7.37, 11.05], [-2.55, 4.42, 12.1], [-10.22, -2.95, 13.14], [-2.55, 4.42, 15.23], [-10.22, -2.95, 16.27], [-2.55, 7.37, 17.31], [-10.22, -2.95, 19.4], [-2.55, 7.37, 20.44], [-2.55, 4.42, 21.32], [-2.49, 7.3, 23.43], [-2.58, 4.38, 24.47], [-10.24, -2.95, 24.93], [-2.55, 10.32, 7.02], [-2.55, -1.47, 7.89], [-5.1, 8.85, 8.99], [-2.56, -1.48, 11.05], [-5.11, 8.85, 12.1], [-2.55, 10.32, 13.14], [-5.11, 8.85, 15.23], [-2.55, 10.32, 16.27], [-2.55, -1.47, 17.31], [-2.55, 10.32, 19.4], [-2.55, -1.47, 20.44], [-5.12, 8.85, 21.37], [-2.56, -1.48, 23.43], [-5.25, 8.96, 24.85], [-2.61, 10.15, 24.72], [-8.38, -4.29, 36.18], [-8.57, -6.45, 34.96], [-10.34, -5.19, 33.59], [-8.56, -6.41, 30.27], [-10.33, -5.2, 28.84], [-8.33, -4.31, 27.62], [-9.36, 5.58, 36.18], [-9.56, 3.42, 34.96], [-11.32, 4.67, 33.59], [-9.59, 3.42, 30.35], [-11.3, 4.67, 28.91], [-9.26, 5.55, 27.81], [-7.2, 8.64, 36.18], [-7.4, 6.48, 34.96], [-6.61, -5.53, 33.59], [-7.36, 6.54, 30.35], [-6.57, -5.52, 28.88], [-7.15, 8.6, 27.66], [-7.79, 2.17, 36.18], [-7.99, 0.02, 34.96], [-9.75, 1.27, 33.59], [-7.99, 0.01, 30.28], [-9.76, 1.3, 28.89], [-7.79, 2.27, 27.82], [-5.63, 5.24, 36.18], [-5.82, 3.08, 34.96], [-7.59, 4.33, 33.59], [-5.78, 3.06, 30.36], [-7.57, 4.34, 29.08], [-5.68, 5.18, 27.81], [-3.47, 8.3, 36.18], [-3.66, 6.14, 34.96], [-5.43, 7.4, 33.59], [-3.62, 6.15, 30.27], [-5.42, 7.4, 28.91], [-3.5, 8.26, 27.64], [-6.22, -1.23, 36.18], [-6.41, -3.38, 34.96], [-8.18, -2.13, 33.59], [-6.38, -3.35, 30.21], [-8.16, -2.12, 28.83], [-6.23, -1.14, 27.65], [-4.05, 1.83, 36.18], [-4.25, -0.32, 34.96], [-6.02, 0.93, 33.59], [-4.21, -0.34, 30.22], [-6.01, 0.94, 28.93], [-4.11, 1.83, 27.68], [-1.89, 4.9, 36.18], [-2.09, 2.74, 34.96], [-3.86, 3.99, 33.59], [-2.06, 2.72, 30.22], [-3.85, 3.97, 28.89], [-1.93, 4.87, 27.63], [-9.95, -0.89, 36.18], [-10.15, -3.04, 34.96], [-1.7, 7.06, 33.59], [-10.13, -3.04, 30.19], [-1.7, 7.06, 28.82], [-9.94, -0.82, 27.63], [-2.48, -1.57, 36.18], [-5.24, 9.55, 34.96], [-4.45, -2.47, 33.59], [-5.21, 9.58, 30.22], [-4.42, -2.46, 28.75], [-2.47, -1.56, 27.55], [-0.32, 1.49, 36.18], [-3.07, 12.61, 34.96], [-2.29, 0.59, 33.59], [-3.08, 12.6, 30.22], [-2.28, 0.58, 28.76], [-10.46, -7.36, 27.65], [-11.52, 2.52, 36.18], [-11.72, 0.36, 34.96], [-3.27, 10.46, 33.59], [-11.73, 0.37, 30.21], [-3.27, 10.48, 28.73], [-11.48, 2.58, 27.65]], "relaxed_positions_A": [[-5.11, -2.95, 7.02], [-7.66, -1.47, 7.89], [-7.65, -4.42, 8.99], [-7.67, -1.48, 11.05], [-7.66, -4.42, 12.1], [-5.11, -2.95, 13.14], [-7.66, -4.42, 15.23], [-5.11, -2.95, 16.27], [-7.66, -1.47, 17.31], [-5.11, -2.95, 19.4], [-7.66, -1.47, 20.44], [-7.64, -4.43, 21.38], [-7.78, -1.48, 23.51], [-7.56, -4.39, 24.45], [-5.22, -2.74, 24.73], [-7.66, 1.48, 7.02], [-10.21, 2.95, 7.89], [-10.21, 0.01, 8.99], [-10.22, 2.95, 11.05], [-10.22, 0.0, 12.1], [-7.66, 1.47, 13.14], [-10.22, 0.0, 15.23], [-7.66, 1.47, 16.27], [-10.22, 2.95, 17.31], [-7.66, 1.47, 19.4], [-10.22, 2.95, 20.44], [-10.22, 0.02, 21.41], [-10.15, 2.95, 23.54], [-10.29, 0.05, 24.54], [-7.58, 1.3, 24.65], [-2.55, 1.48, 7.02], [-5.1, 2.95, 7.89], [-5.1, 0.01, 8.99], [-5.11, 2.95, 11.05], [-5.11, 0.0, 12.1], [-2.55, 1.47, 13.14], [-5.11, 0.0, 15.23], [-2.55, 1.47, 16.27], [-5.11, 2.95, 17.31], [-2.55, 1.47, 19.4], [-5.11, 2.95, 20.44], [-5.12, 0.02, 21.51], [-5.12, 2.96, 23.54], [-4.82, 0.14, 24.96], [-2.24, 1.5, 24.78], [-5.11, 5.9, 7.02], [-7.66, 7.37, 7.89], [-7.65, 4.43, 8.99], [-7.67, 7.37, 11.05], [-7.66, 4.42, 12.1], [-5.11, 5.9, 13.14], [-7.66, 4.42, 15.23], [-5.11, 5.9, 16.27], [-7.66, 7.37, 17.31], [-5.11, 5.9, 19.4], [-7.66, 7.37, 20.44], [-7.66, 4.41, 21.49], [-7.7, 7.31, 23.54], [-7.65, 4.4, 25.12], [-5.04, 6.01, 24.65], [-10.21, 5.9, 7.02], [-10.21, -5.9, 7.89], [-12.76, 4.43, 8.99], [-10.22, -5.9, 11.05], [0.0, 0.0, 12.1], [-10.22, 5.9, 13.14], [0.0, 0.0, 15.23], [-10.22, 5.9, 16.27], [-10.22, -5.9, 17.31], [-10.22, 5.9, 19.4], [-10.22, -5.9, 20.44], [-12.74, 4.42, 21.51], [-10.16, -5.77, 23.51], [-2.53, 12.94, 24.96], [-10.4, 5.94, 24.75], [-10.21, -2.95, 7.02], [-2.55, 7.37, 7.89], [-2.55, 4.43, 8.99], [-2.56, 7.37, 11.05], [-2.55, 4.42, 12.1], [-10.22, -2.95, 13.14], [-2.55, 4.42, 15.23], [-10.22, -2.95, 16.27], [-2.55, 7.37, 17.31], [-10.22, -2.95, 19.4], [-2.55, 7.37, 20.44], [-2.57, 4.4, 21.39], [-2.48, 7.25, 23.49], [-2.6, 4.35, 24.48], [-10.21, -2.98, 24.97], [-2.55, 10.32, 7.02], [-2.55, -1.47, 7.89], [-5.1, 8.85, 8.99], [-2.56, -1.48, 11.05], [-5.11, 8.85, 12.1], [-2.55, 10.32, 13.14], [-5.11, 8.85, 15.23], [-2.55, 10.32, 16.27], [-2.55, -1.47, 17.31], [-2.55, 10.32, 19.4], [-2.55, -1.47, 20.44], [-5.12, 8.82, 21.5], [-2.55, -1.46, 23.48], [-5.33, 8.95, 24.94], [-2.68, 10.07, 24.67], [-8.38, -4.28, 36.16], [-8.58, -6.44, 34.94], [-10.34, -5.19, 33.57], [-8.57, -6.41, 30.32], [-10.33, -5.2, 28.94], [-8.37, -4.3, 27.64], [-9.36, 5.58, 36.16], [-9.56, 3.43, 34.94], [-11.33, 4.68, 33.57], [-9.58, 3.41, 30.36], [-11.3, 4.67, 28.91], [-9.3, 5.56, 27.81], [-7.2, 8.65, 36.16], [-7.4, 6.49, 34.94], [-6.61, -5.53, 33.57], [-7.38, 6.53, 30.36], [-6.6, -5.52, 28.88], [-7.17, 8.61, 27.68], [-7.79, 2.18, 36.16], [-7.99, 0.03, 34.94], [-9.75, 1.28, 33.57], [-7.99, 0.02, 30.32], [-9.74, 1.28, 28.88], [-7.77, 2.25, 27.8], [-5.63, 5.24, 36.16], [-5.83, 3.09, 34.94], [-7.59, 4.34, 33.57], [-5.79, 3.08, 30.37], [-7.57, 4.34, 29.04], [-5.67, 5.21, 27.79], [-3.47, 8.31, 36.16], [-3.67, 6.15, 34.94], [-5.43, 7.4, 33.57], [-3.63, 6.16, 30.3], [-5.43, 7.39, 28.9], [-3.47, 8.24, 27.67], [-6.22, -1.22, 36.16], [-6.42, -3.38, 34.94], [-8.18, -2.12, 33.57], [-6.4, -3.35, 30.25], [-8.16, -2.13, 28.92], [-6.27, -1.16, 27.69], [-4.06, 1.84, 36.16], [-4.26, -0.31, 34.94], [-6.02, 0.94, 33.57], [-4.21, -0.34, 30.23], [-6.02, 0.95, 28.92], [-4.09, 1.85, 27.7], [-1.9, 4.9, 36.16], [-2.09, 2.75, 34.94], [-3.86, 4.0, 33.57], [-2.07, 2.74, 30.27], [-3.84, 4.01, 28.89], [-1.9, 4.89, 27.65], [-9.95, -0.88, 36.16], [-10.15, -3.04, 34.94], [-1.7, 7.06, 33.57], [-10.14, -3.03, 30.27], [-1.69, 7.07, 28.9], [-9.92, -0.86, 27.66], [-2.49, -1.56, 36.16], [-5.24, 9.55, 34.94], [-4.45, -2.46, 33.57], [-5.22, 9.6, 30.22], [-4.43, -2.47, 28.77], [-2.48, -1.55, 27.53], [-0.32, 1.5, 36.16], [-3.08, 12.62, 34.94], [-2.29, 0.6, 33.57], [-3.1, 12.6, 30.22], [-2.29, 0.59, 28.79], [-10.45, -7.31, 27.69], [-11.52, 2.52, 36.16], [-11.72, 0.37, 34.94], [-3.27, 10.47, 33.57], [-11.73, 0.37, 30.25], [-3.25, 10.47, 28.76], [-11.49, 2.57, 27.67]], "largest_force_eV_per_A": 0.062}, "notes_on_the_results": {"warnings": ["The Fermi level has reached r²SCAN's own conduction band, whose carriers hold it back, so the barriers are less sure. The edges are read just behind the relaxed atoms.", "A negative barrier's size isn't reliable, since the edges were corrected after the charge had settled, and the k-mesh misses the band's extremum. It means that there is little or no barrier, and that the other is about the gap."]}, "run_times": ["structure search with the learned potential PET-MAD and D3 (183 atoms): 212 s on 16 vCPUs (AMD EPYC).", "r²SCAN+rVV10 potentials and edges of a bulk crystal in our DFT code (3 atoms): 5 s on 16 vCPUs (AMD EPYC).", "HSE06 band edges of a bulk crystal in our DFT code (3 atoms): 6 s on 16 vCPUs (AMD EPYC).", "r²SCAN+rVV10 relaxation of a slab in our DFT code, 2 runs (78 to 183 atoms): 570 to 3,703 s each on 16 vCPUs (Intel Xeon).", "r²SCAN+rVV10 single point of a slab in our DFT code (183 atoms): 1,444 s on 60 vCPUs (AMD EPYC).", "r²SCAN+rVV10 relaxation of a slab in our DFT code (105 atoms): 121 s on 16 vCPUs (Intel Xeon).", "r²SCAN+rVV10 single point of a slab in our DFT code (105 atoms): 357 s on 16 vCPUs (Intel Xeon).", "r²SCAN+rVV10 single point of a slab in our DFT code (78 atoms): 478 s on 16 vCPUs (Intel Xeon)."]}